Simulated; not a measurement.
{"material": "I-42d CuGaSe₂(110) on Amm2 BaTiO₃(010)", "family": "junctions of semiconductors and insulators", "design": {"substrate": "BaTiO3 Amm2", "film": "CuGaSe2", "fit": 1}, "method": "One abrupt interface between two stoichiometric slabs in vacuum, at 0 K, with the film strained to the substrate. Indices are on the axes of each space group's standard setting. Each crystal was relaxed beforehand in r²SCAN+rVV10 in VASP. The learned potential PET-MAD ranked its faces and endings, and with D3 chose the arrangement, and but for magnetic metals and some other magnets set the film's thinning and inner displacements and each slab's far face, which DFT holds as they are. r²SCAN+rVV10 in our DFT code (PAW, 480 eV, dipole correction) relaxed up to 6 Å on each side of the interface, and the same atoms of each slab alone, for up to three pairs of endings. The values are those of the pair with the highest work of separation less the cost of its two cuts, which is the potential's less what the bare slabs gain in DFT. Band edges are those of the unstrained bulk crystals in HSE06, plus any spin–orbit shift from r²SCAN in VASP, lined up by the atoms' potentials in each slab's middle, and followed to the interface along any field there.", "check_against_measurements": {"summary": "The valence offsets were compared with published measurements on 103 pairs, whatever face was measured, and the conduction offsets on 40, many of them derived from measured gaps. They were 0.91 and 0.93 eV off (root mean square). Half of the valence offsets were within 0.38 eV, but 19 missed by over 1 eV, and the worst by 3.9 eV. Sorted afterwards, those with a face that is said to be made neutral by a partly filled plane, or with a warning of a field, did no better than predicting no change, and those with a gap of over 6 eV were about 1.2 eV off. The work and the dipole are unchecked. About a fifth of the library was added after this comparison: most of its magnets, ordered alloys and semimetals, every crystal of over 24 atoms, and those with Pr, Nd or a noble gas.", "properties": {"valence offset": {"bar": "missed, with a mean error in a change of 0.92 eV, against a bar of 0.35 and 1.76 for predicting no change", "least_change_taken_as_resolved": "0.95 eV"}, "conduction offset": {"bar": "missed, with a mean error in a change of 0.70 eV, against a bar of 0.35 and 1.42 for predicting no change", "least_change_taken_as_resolved": "0.95 eV"}}}, "known_limit": "Our DFT code often warns that a k-mesh, which is shifted off Γ, lacks the crystal's symmetry. For 107 bulk crystals with that warning, the HSE06 gaps were within 0.1 eV of VASP's. Its effect on the slabs is untested.", "warnings": ["Nothing tests how far the two crystals would react in time, or whether this interface could be grown. Other faces, endings or oxygen contents can give very different values."], "caution": "Some of these results are doubtful; see the notes after them.", "substrate": {"formula": "BaTiO3", "space_group": "Amm2", "lattice_lengths_A": [3.972, 5.668, 5.683], "face": "(010)", "cells_in_the_ending": 1, "outer_planes_before_relaxing": "O, BaTiO at 1.4 Å, O₂ at 2.8 Å (the cut goes through a plane of O₂, and leaves it partly filled, with O)", "on_the_relaxed_bare_face": "each element's outermost atom lies at a depth of 0.0 Å for O, 1.1 Å for Ba and 1.2 Å for Ti", "hse06_gap_eV": 3.52, "r2scan_rvv10_gap_without_spin_orbit_coupling_eV": 2.44, "spin_orbit_coupling_included": true, "bare_ionisation_energy_eV": 6.99, "bare_electron_affinity_eV": 3.47}, "film": {"formula": "CuGaSe2", "space_group": "I-42d", "lattice_lengths_A": [5.594, 5.594, 11.04], "face": "(110)", "cells_in_the_ending": 1, "outer_planes_before_relaxing": "CuGaSe₂, CuGaSe₂ at 2.0 Å", "on_the_relaxed_bare_face": "each element's outermost atom lies at a depth of 0.0 Å for Se, 0.9 Å for Cu and 0.9 Å for Ga", "note": "The lattice lengths are the unstrained crystal's, and the bare levels the strained film's.", "hse06_gap_eV": 1.36, "r2scan_rvv10_gap_without_spin_orbit_coupling_eV": 0.59, "spin_orbit_coupling_included": true, "bare_ionisation_energy_eV": 5.6, "bare_electron_affinity_eV": 4.24}, "fit": "1 cell of CuGaSe₂(110) on 2 of BaTiO₃(010), with [1-1-1] along [10-1], in 45.1 Å² and 118 atoms; the film is strained by +2.9% and +0.4% in the plane and −1.4% along its normal", "values": {"valence_offset_eV": 2.97, "conduction_offset_eV": 0.82, "work_of_separation_J_per_m2": 1.04, "shortest_distance_across_A": 1.89, "interface_dipole_eV": 1.58, "alignment": "staggered (type II), with the lower conduction edge in BaTiO₃ and the higher valence edge in CuGaSe₂"}, "standard_errors": {"valence_offset_eV": 0.2, "conduction_offset_eV": 0.2, "interface_dipole_eV": 0.2}, "definitions": {"valence_offset_eV": "The film's valence edge less the substrate's.", "conduction_offset_eV": "The film's conduction edge less the substrate's.", "work_of_separation_J_per_m2": "The energy to part the interface into two relaxed slabs, with the film still strained.", "shortest_distance_across_A": "The shortest distance between an atom of the substrate and one of the film.", "interface_dipole_eV": "How far joining raises the film's levels against the substrate's, from where a common vacuum level puts them.", "standard_errors": "Rough allowances for tied endings, a field in a slab, charge in r²SCAN's bands or a semimetal's gap on the k-mesh. They aren't statistical, and leave out the method's own error."}, "search": ["the learned potential PET-MAD, with D3's dispersion, relaxed 32 placings, and has a work of separation of 1.10 J/m² for this one", "BaTiO₃ ends, before relaxing and in one cell of its face, in O, BaTiO at 1.4 Å, O₂ at 2.8 Å (the cut goes through a plane of O₂, and leaves it partly filled, with O)", "CuGaSe₂ ends, before relaxing and in one cell of its face, in CuGaSe₂, CuGaSe₂ at 2.0 Å"], "other_endings": [], "bonding": "shortest distance across 1.89 Å (Ga–O, the film's atom first); contacts within 1.17 times their covalent radii and 0.7 Å of both atoms' shortest: Ga–O 2.2 per nm² at 1.89 Å, Cu–O 2.2 per nm² at 2.01 Å, Se–Ba 4.4 per nm² at 3.22–3.30 Å", "structure": {"cell_A": [[3.972, 5.683, 0.0], [-3.972, 5.683, 0.0], [0.0, 0.0, 56.0]], "symbols": "O Ba Ti O O O Ba Ti O O O Ba Ti O O O Ba Ti O O O Ba Ti O O O Ba Ti O O O Ba Ti O O O Ba Ti O O O Ba Ti O O O Ba Ti O O O Ba Ti O O O Ba Ti O O O Ba Ti O O O Ba Ti O O Se Cu Ga Se Se Cu Ga Se Se Cu Ga Se Se Cu Ga Se Se Cu Ga Se Se Cu Ga Se Se Cu Ga Se Se Cu Ga Se Se Cu Ga Se Se Cu Ga Se Se Cu Ga Se Se Cu Ga Se", "substrate_atoms": 70, "positions_from_the_learned_potential_A": [[-1.99, 7.1, 6.56], [0.0, 0.01, 7.62], [-1.98, 8.31, 7.8], [-0.0, 3.01, 7.72], [-1.99, 7.2, 9.22], [1.98, 4.43, 9.1], [0.0, 2.85, 10.6], [1.99, 5.6, 10.55], [-0.0, 0.06, 10.55], [1.99, 4.35, 11.96], [-1.99, 7.2, 12.01], [-0.0, 0.01, 13.4], [-1.99, 8.47, 13.4], [-0.0, 2.92, 13.4], [-1.99, 7.2, 14.8], [1.99, 4.35, 14.84], [-0.0, 2.85, 16.24], [1.99, 5.62, 16.24], [-0.0, 0.08, 16.24], [1.99, 4.35, 17.63], [-1.99, 7.2, 17.68], [-0.0, 0.01, 19.07], [-1.99, 8.47, 19.07], [-0.0, 2.92, 19.07], [-1.98, 7.21, 20.48], [1.99, 4.36, 20.58], [-0.02, 2.88, 21.86], [1.91, 5.66, 21.93], [0.05, 0.09, 21.95], [2.02, 4.47, 23.45], [-1.98, 7.22, 23.33], [-0.0, 0.12, 24.96], [1.93, 2.82, 24.56], [0.05, 3.04, 24.65], [-1.94, 7.45, 26.11], [1.98, 7.1, 6.56], [0.0, 5.69, 7.62], [2.0, 8.31, 7.8], [-0.0, 8.7, 7.72], [1.99, 7.2, 9.22], [-1.99, 4.43, 9.1], [0.0, 8.54, 10.6], [-1.98, 5.6, 10.55], [-0.0, 5.75, 10.55], [-1.99, 4.35, 11.96], [1.99, 7.2, 12.01], [-0.0, 5.69, 13.4], [1.99, 8.47, 13.4], [-0.0, 8.6, 13.4], [1.99, 7.2, 14.8], [-1.99, 4.35, 14.84], [-0.0, 8.53, 16.24], [-1.99, 5.62, 16.24], [-0.0, 5.76, 16.24], [-1.99, 4.35, 17.63], [1.99, 7.2, 17.68], [-0.0, 5.69, 19.07], [1.99, 8.47, 19.07], [-0.0, 8.6, 19.07], [1.99, 7.2, 20.47], [-1.98, 4.35, 20.57], [-0.01, 8.57, 21.86], [-2.06, 5.63, 21.94], [0.05, 5.78, 21.95], [-1.95, 4.48, 23.42], [2.01, 7.23, 23.27], [-0.02, 5.81, 24.96], [1.92, 8.44, 24.62], [0.04, 8.7, 24.61], [2.01, 7.28, 25.97], [2.06, 6.89, 49.12], [-0.01, 5.83, 48.54], [-3.78, 5.88, 48.54], [-1.9, 6.86, 49.44], [0.11, 3.92, 47.18], [-1.96, 8.0, 47.35], [2.02, 8.3, 47.17], [-0.03, 9.6, 47.18], [-1.92, 6.79, 45.25], [0.05, 11.1, 45.28], [0.09, 5.39, 45.24], [2.06, 6.83, 45.21], [0.08, 9.66, 43.31], [2.05, 8.26, 43.28], [-1.92, 8.25, 43.29], [0.05, 3.97, 43.27], [2.04, 6.81, 41.36], [0.07, 5.42, 41.34], [0.07, 11.09, 41.34], [-1.91, 6.82, 41.31], [0.08, 3.98, 39.41], [-1.92, 8.26, 39.38], [2.05, 8.25, 39.39], [0.05, 9.66, 39.37], [-1.93, 6.81, 37.45], [0.07, 11.1, 37.44], [0.07, 5.4, 37.43], [2.07, 6.82, 37.41], [0.08, 9.66, 35.51], [2.05, 8.26, 35.48], [-1.92, 8.25, 35.49], [0.05, 3.97, 35.47], [2.04, 6.81, 33.55], [0.07, 5.42, 33.54], [0.07, 11.09, 33.53], [-1.91, 6.82, 33.51], [0.09, 3.97, 31.63], [-1.92, 8.24, 31.55], [2.06, 8.25, 31.57], [0.05, 9.65, 31.59], [-1.93, 6.79, 29.64], [0.06, 11.08, 29.66], [0.08, 5.41, 29.66], [2.08, 6.81, 29.62], [0.1, 9.75, 27.71], [2.0, 8.29, 27.7], [-1.8, 8.34, 27.76], [0.08, 3.96, 27.75]], "relaxed_positions_A": [[-1.99, 7.1, 6.56], [0.0, 0.01, 7.62], [-1.98, 8.31, 7.8], [-0.0, 3.01, 7.72], [-1.99, 7.2, 9.22], [1.98, 4.43, 9.1], [0.0, 2.85, 10.6], [1.99, 5.6, 10.55], [-0.0, 0.06, 10.55], [1.99, 4.35, 11.96], [-1.99, 7.2, 12.01], [0.0, 0.01, 13.4], [-1.99, 8.47, 13.4], [0.0, 2.92, 13.4], [-1.99, 7.2, 14.8], [1.99, 4.35, 14.84], [0.0, 2.85, 16.24], [1.99, 5.62, 16.24], [0.0, 0.08, 16.24], [1.99, 4.35, 17.63], [-1.99, 7.2, 17.68], [0.0, 0.01, 19.07], [-1.99, 8.47, 19.07], [0.0, 2.92, 19.07], [-1.98, 7.21, 20.47], [1.99, 4.36, 20.57], [-0.02, 2.88, 21.87], [1.92, 5.66, 21.94], [0.04, 0.09, 21.92], [2.01, 4.47, 23.45], [-1.98, 7.22, 23.31], [0.01, 0.12, 24.96], [1.94, 2.81, 24.56], [0.05, 3.01, 24.62], [-1.94, 7.42, 26.1], [1.98, 7.1, 6.56], [0.0, 5.69, 7.62], [2.0, 8.31, 7.8], [-0.0, 8.7, 7.72], [1.99, 7.2, 9.22], [-1.99, 4.43, 9.1], [0.0, 8.54, 10.6], [-1.98, 5.6, 10.55], [-0.0, 5.75, 10.55], [-1.99, 4.35, 11.96], [1.99, 7.2, 12.01], [0.0, 5.69, 13.4], [1.99, 8.47, 13.4], [0.0, 8.6, 13.4], [1.99, 7.2, 14.8], [-1.99, 4.35, 14.84], [0.0, 8.53, 16.24], [-1.99, 5.62, 16.24], [0.0, 5.76, 16.24], [-1.99, 4.35, 17.63], [1.99, 7.2, 17.68], [0.0, 5.69, 19.07], [1.99, 8.47, 19.07], [0.0, 8.6, 19.07], [1.99, 7.2, 20.46], [-1.98, 4.35, 20.55], [-0.01, 8.56, 21.86], [-2.05, 5.62, 21.94], [0.04, 5.78, 21.93], [-1.95, 4.48, 23.41], [2.01, 7.22, 23.24], [-0.03, 5.79, 24.96], [1.93, 8.42, 24.62], [0.03, 8.67, 24.57], [2.0, 7.23, 25.94], [2.07, 6.92, 49.09], [-0.0, 5.86, 48.51], [-3.78, 5.9, 48.51], [-1.89, 6.89, 49.41], [0.12, 3.95, 47.14], [-1.96, 8.03, 47.31], [2.03, 8.32, 47.14], [-0.02, 9.63, 47.14], [-1.91, 6.82, 45.22], [0.06, 11.12, 45.24], [0.1, 5.41, 45.21], [2.07, 6.86, 45.17], [0.09, 9.69, 43.27], [2.06, 8.29, 43.25], [-1.91, 8.27, 43.25], [0.06, 4.0, 43.23], [2.05, 6.84, 41.32], [0.07, 5.44, 41.31], [0.07, 11.11, 41.3], [-1.9, 6.84, 41.28], [0.09, 4.0, 39.37], [-1.91, 8.29, 39.35], [2.06, 8.27, 39.35], [0.06, 9.68, 39.33], [-1.92, 6.84, 37.42], [0.07, 11.13, 37.41], [0.07, 5.43, 37.4], [2.07, 6.84, 37.38], [0.09, 9.69, 35.47], [2.06, 8.29, 35.45], [-1.91, 8.27, 35.45], [0.06, 4.0, 35.43], [2.05, 6.84, 33.52], [0.07, 5.44, 33.51], [0.07, 11.11, 33.5], [-1.9, 6.84, 33.48], [0.1, 3.99, 31.6], [-1.91, 8.27, 31.54], [2.06, 8.27, 31.54], [0.06, 9.68, 31.55], [-1.93, 6.8, 29.63], [0.04, 11.11, 29.62], [0.09, 5.43, 29.64], [2.07, 6.86, 29.56], [0.07, 9.76, 27.68], [2.0, 8.35, 27.61], [-1.81, 8.32, 27.76], [0.1, 3.98, 27.71]], "largest_force_eV_per_A": 0.023}, "notes_on_the_results": {"warnings": ["BaTiO₃'s bare levels, and so the dipole, are those of its partly filled plane, and may be far from a real surface's. So may the line-up, where the crystals hardly bond.", "In r²SCAN's narrower gaps the two crystals' bands overlap, so charge that passes between them may make the offsets too small."]}, "run_times": ["structure search with the learned potential PET-MAD and D3 (118 atoms): 224 s on 16 vCPUs (AMD EPYC).", "r²SCAN+rVV10 potentials and edges of a bulk crystal in our DFT code, 2 runs (5 to 8 atoms): 7 to 17 s each on 16 vCPUs (AMD EPYC, Intel Xeon).", "HSE06 band edges of a bulk crystal in our DFT code, 2 runs (5 to 8 atoms): 14 to 19 s each on 16 vCPUs (AMD EPYC, Intel Xeon).", "r²SCAN+rVV10 relaxation of a slab in our DFT code, 3 runs (48 to 118 atoms): 52 to 607 s each on 16 vCPUs (AMD EPYC, Intel Xeon).", "r²SCAN+rVV10 single point of a slab in our DFT code, 3 runs (48 to 118 atoms): 53 to 151 s each on 16 vCPUs (AMD EPYC, Intel Xeon)."]}